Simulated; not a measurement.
{"film": "amorphous In–Ga oxide (In:Ga = 3:1)", "defect": "one H in an oxygen vacancy", "series": "Single H atoms in oxygen vacancies in amorphous In–Ga oxide (In:Ga = 3:1), from site to site", "method": "Plane-wave PAW DFT in our DFT code, at the one k-point (¼, ¼, ¼) and at the film's own fixed lattice. r²SCAN found the structures, with the middle of a smooth cutoff at 330 eV in the searches and then at 540 eV. HSE06, DD-PBE0 and HISS are single points at those structures, at 510 eV. DD-PBE0 has 1/ε∞ = 0.255 of exact exchange, by the film's calculated ε∞, and HISS is a double range-separated hybrid. An even number of electrons was relaxed without spin, and then tested for a lower magnetic state in r²SCAN, but in the hybrids only at saddles with a narrow gap. \"HSE06, relaxed\" is no single point, but has each structure converged again in HSE06. At each charge DFT relaxed starting structures about the site, and for a full shell that stayed there a learned potential proposed more. The lowest form at the site was taken, which needn't be the lowest in the cell. Where hops were searched, it then settled, step by step, into any lower minimum that it reaches with its electrons kept, either over less than 0.2 eV or, if that minimum is no hop away, by a way no higher than its lowest hop. Values are for the settled form unless they say otherwise. Only forms with the H on metal were searched, and a hydroxyl beside trapped electrons may lie lower. Further electrons count as the defect's if a metal within 4.2 Å of the H has a good share of them, so their trap may be a new bond beside it. Some starts at −1 moved metals or an O by 1 to 3 Å to make room for one, and how fast such a form arises is unknown. The learned potential followed up only the first round of those starts, and only where that gave a new or lower form. A hop moves an O or H by over 1.5 Å to another site, or changes what an H is bonded to. It keeps any trapped electrons at every minimum and saddle on its way, and in r²SCAN has a barrier back of at least 0.15 eV. Its barrier is r²SCAN's highest saddle over the start, with no zero-point energy or correction for images. Where it has several, those within 0.1 eV of that one were tested too, and some lower ones, as where its prefactor is large. Its rate adds the waiting time over any of them that lengthens the wait by a quarter or more in some method. An untested one may still be the slowest. A rate is along that one way, and counts no time in any minimum but the start. A hop's end may fall further. A single hop may be undone, so these aren't the activation energies of diffusion. Climbing-image nudged elastic bands (NEBs) ran towards the likeliest neighbouring minima. A saddle was sought at each hump, and any that converged was relaxed down both sides, until saddles, or NEBs with no hump, joined the two ends, or a few rounds had run. The lowest hops found are given, with each sort of end in turn. Rates are from harmonic transition-state theory with quantum modes and no thermal expansion, times Skodje and Truhlar's tunnelling factor for a parabolic barrier. A prefactor is one saddle's rate divided by exp(−barrier/kT), so it includes the zero-point energy, which the barrier leaves out. Every method's rate has r²SCAN's prefactor, in which any other mode within 15 cm⁻¹ of zero counts as 15. The modes are the whole cell's, at the lower cutoff. Structures and charges are r²SCAN's. In, Ga and Zn count as bonded to O within 2.65, 2.35 and 2.5 Å, and to H within 2.45, 2.2 and 2.25. A bond to O is broken or made if it passes that by 0.15 Å on both sides. Coordinates are in Å from the O, the vacant site, the H or the middle of two H.", "film's_making": "The film is modelled by 8 cubic, periodic and stoichiometric cells of 180 atoms, with no surface and no hydrogen of their own. A learned potential cooled each from a melt, at 10 K/ps from 1,900 to 700 K, at no pressure. r²SCAN relaxed the cells to zero pressure, though a cube keeps a shear stress of about 1 GPa, and aged them: it put a vacancy (neutral, and +2) or a proton at each O, or a hydride beside each metal atom, relaxed, undid that and relaxed again, and kept any form that was over 0.04 eV lower with no O–O or metal–metal bond. A wider search can still find lower ones. A sputtered or ALD film isn't made so, and its structure may differ.", "known_errors": "At 34 sites r²SCAN's search was repeated with twice the effort and another seed. Of their 50 lowest barriers, 37 stayed within 0.05 eV. The rest moved by a median of 24%, and three several-fold, mostly as the defect began in another form. At the full cutoff and with opposite finite differences, 12 hops' r²SCAN prefactors moved by 0.08 of a decade (root mean square; 20%), but the harmonic approximation itself wasn't tested. Converged again in cells eight times as large, in r²SCAN at the lower cutoff, 61 barriers moved by 0.10 eV (root mean square; 12% of their mean), and most where the defect rearranges the film widely. Nine more had saddles whose filled level lay over r²SCAN's conduction edge or within 0.3 eV of it, and at least four of those ionised. Even with their electrons kept at the defect, the nine fell by 25% on average (17% in HSE06 at those structures), and two by over 75%. At the same structures, 31 r²SCAN barriers differed in VASP by 0.05 eV (root mean square; 6%). Against the RPA at the same structures, 36 barriers of defects with H were on average 12% lower in r²SCAN, and 7 to 8% in HSE06 and DD-PBE0, while HISS's scattered by 12%. For 24 of bare vacancies, the root mean square difference was 5% in HSE06 and DD-PBE0, 10% in r²SCAN and 14% in HISS.", "lab_check": "We found no measured barrier or rate that is known to be this defect's, so these values are unchecked. Models of films' anneals and transistors' drift that were built on like calculations have missed their tests against measurements.", "cell": {"atoms": "In54 Ga18 O108", "side_Å": 13.21, "film's_density_g/cm³": 6.51}, "site": "cell 5, site 76 (In3Ga), an O that was chosen at random, apart from its cell's others", "charges": [{"charge": "+1", "start": {"vacant_O_site_in_the_perfect_film": {"its_metals_(and_how_many_O_each_has)": "Ga at 1.85 Å (5 O), In at 2.13 Å (6 O), In at 2.21 Å (6 O), In at 2.60 Å (6 O)", "Bader_charge_e": -1.32, "electron's_potential_energy_over_the_mean_at_O_eV": 0.03}, "hydrogen_is": "H on metal", "hydrogen": [{"nearest_O_Å": 2.656, "its_metals": "Ga at 1.69 Å (4 O), In at 2.30 Å (5 O), In at 2.32 Å (5 O)", "Bader_charge_e": -0.52}]}, "search": "36 relaxations at neighbouring places, 21 NEBs and 27 saddles", "ionising": "It can give electrons to the conduction band, as it becomes a hydroxyl. In r²SCAN the lowest such way found has its top 1.38 eV over the start. That is only an upper bound, and has no rate, since the band lies well over its true edge at this k-point. That way is lower than any hop that was found at this charge, so in r²SCAN it would probably ionise first.", "hops": [{"hop": "from H on metal to a hydroxyl", "saddles_on_the_way": 1, "H_moves_Å": [1.94], "film's_change": {"furthest_move": "Ga by 0.40 Å"}, "saddle": {"its_unstable_mode_moves_most": "H", "hydrogen": [{"nearest_O_Å": 1.279, "next_O_Å": 2.63, "between_those_O_Å": 2.75, "nearest_O's_metals": "Ga at 1.97 Å (4 O), In at 2.16 Å (5 O), In at 2.23 Å (5 O)", "Bader_charge_e": 0.03}], "atoms_within_3.5_Å_of_the_moving_H_xyz": "H 0.00 0.00 0.00; O 0.95 -0.71 -0.47; Ga -2.10 0.21 0.41; In 0.06 0.42 -2.17; In -0.27 -2.27 0.38; O 2.00 1.19 1.22; In 0.44 2.56 0.63; Ga 2.70 -0.24 0.28; O 1.16 2.15 -1.39; O 0.44 -1.56 2.40; O -2.08 -1.74 1.17; In 1.10 0.36 3.02; O -3.01 -0.47 -1.11; O -0.11 2.08 2.62; O -2.62 0.70 2.16", "imaginary_wavenumber_cm⁻¹": 1442}, "end": {"hydrogen_is": "a hydroxyl", "hydrogen": [{"nearest_O_Å": 0.979, "next_O_Å": 2.12, "between_those_O_Å": 2.73, "nearest_O's_metals": "Ga at 1.96 Å (4 O), In at 2.21 Å (5 O), In at 2.61 Å (5 O)", "Bader_charge_e": 0.53}], "trapped_electrons": {"of_the_highest_filled_level": "In with 5 O has 14% (and gains 0.55 e), Ga with 4 O has 14% (and gains 0.52 e)", "closest_of_those_metals": "In–Ga at 3.12 Å, against 3.54 in the perfect film"}}, "end_over_the_start_eV": {"r²SCAN": 1.14, "HSE06": 1.06, "DD-PBE0": 1.07, "HISS": 1.3, "HSE06, relaxed": 1.05}, "barrier_eV": {"r²SCAN": 1.68, "HSE06": 1.73, "DD-PBE0": 1.75, "HISS": 2.06, "HSE06, relaxed": 1.73}, "barrier's_range_across_methods": {"eV": 0.39, "percent_of_their_mean": 22}, "zero-point_change_eV": -0.08, "rates": {"100 °C": {"prefactor_THz": 1100.0, "log10_of_the_rate_per_second": {"r²SCAN": -7.6, "HSE06": -8.3, "DD-PBE0": -8.6, "HISS": -12.8, "HSE06, relaxed": -8.3}, "range_in_decades": 5.2, "H's_rate_over_D's": 4.8}, "250 °C": {"prefactor_THz": 280.0, "log10_of_the_rate_per_second": {"r²SCAN": -1.7, "HSE06": -2.2, "DD-PBE0": -2.4, "HISS": -5.4, "HSE06, relaxed": -2.2}, "range_in_decades": 3.7, "H's_rate_over_D's": 2.3}, "400 °C": {"prefactor_THz": 170.0, "log10_of_the_rate_per_second": {"r²SCAN": 1.7, "HSE06": 1.3, "DD-PBE0": 1.1, "HISS": -1.2, "HSE06, relaxed": 1.3}, "range_in_decades": 2.9, "H's_rate_over_D's": 1.8}}}, {"hop": "from H on metal to a hydroxyl", "saddles_on_the_way": 1, "H_moves_Å": [2.71], "film's_change": {"furthest_move": "O by 0.35 Å"}, "saddle": {"its_unstable_mode_moves_most": "H", "hydrogen": [{"nearest_O_Å": 1.422, "next_O_Å": 2.55, "between_those_O_Å": 2.63, "nearest_O's_metals": "In at 2.14 Å (6 O), In at 2.17 Å (7 O), In at 2.32 Å (6 O)", "its_metals": "Ga at 1.73 Å (3 O)", "Bader_charge_e": -0.1}], "atoms_within_3.5_Å_of_the_moving_H_xyz": "H 0.00 0.00 0.00; O -1.32 0.50 -0.15; Ga -0.40 -1.56 0.62; In 2.15 1.00 0.67; In -0.53 2.03 -1.41; O -1.26 -1.99 -0.98; O -0.91 -0.83 2.25; O 0.77 2.57 0.28; O 0.54 0.47 -2.73; In 1.88 -1.12 -2.00; O 1.64 0.54 2.68; Ga -0.11 0.58 3.16; In -2.82 0.76 1.40; In -2.73 -0.46 -1.73; O 2.98 0.65 -1.32; O -1.20 1.96 2.50", "imaginary_wavenumber_cm⁻¹": 1407}, "end": {"hydrogen_is": "a hydroxyl", "hydrogen": [{"nearest_O_Å": 0.973, "next_O_Å": 2.01, "between_those_O_Å": 2.76, "nearest_O's_metals": "In at 2.20 Å (6 O), In at 2.21 Å (6 O), Ga at 2.34 Å (4 O)", "Bader_charge_e": 0.59}], "trapped_electrons": {"of_the_highest_filled_level": "Ga with 4 O has 22% (and gains 0.73 e), In with 5 O has 10% (and gains 0.29 e)", "closest_of_those_metals": "Ga–In at 3.16 Å, against 3.54 in the perfect film"}}, "end_over_the_start_eV": {"r²SCAN": 0.64, "HSE06": 0.62, "DD-PBE0": 0.64, "HISS": 0.9, "HSE06, relaxed": 0.61}, "barrier_eV": {"r²SCAN": 1.72, "HSE06": 1.8, "DD-PBE0": 1.82, "HISS": 2.08, "HSE06, relaxed": 1.8}, "barrier's_range_across_methods": {"eV": 0.36, "percent_of_their_mean": 20}, "zero-point_change_eV": -0.06, "rates": {"100 °C": {"prefactor_THz": 650.0, "log10_of_the_rate_per_second": {"r²SCAN": -8.4, "HSE06": -9.5, "DD-PBE0": -9.8, "HISS": -13.3, "HSE06, relaxed": -9.5}, "range_in_decades": 4.9, "H's_rate_over_D's": 4.7}, "250 °C": {"prefactor_THz": 170.0, "log10_of_the_rate_per_second": {"r²SCAN": -2.3, "HSE06": -3.1, "DD-PBE0": -3.4, "HISS": -5.8, "HSE06, relaxed": -3.1}, "range_in_decades": 3.5, "H's_rate_over_D's": 2.1}, "400 °C": {"prefactor_THz": 110.0, "log10_of_the_rate_per_second": {"r²SCAN": 1.2, "HSE06": 0.6, "DD-PBE0": 0.4, "HISS": -1.5, "HSE06, relaxed": 0.6}, "range_in_decades": 2.7, "H's_rate_over_D's": 1.8}}}, {"hop": "from H on metal to a hydroxyl", "saddles_on_the_way": 1, "H_moves_Å": [2.5], "film's_change": {"furthest_move": "O by 0.33 Å"}, "saddle": {"its_unstable_mode_moves_most": "H", "hydrogen": [{"nearest_O_Å": 1.431, "next_O_Å": 2.38, "between_those_O_Å": 3.06, "nearest_O's_metals": "In at 2.27 Å (6 O), In at 2.28 Å (6 O), In at 2.35 Å (6 O), In at 2.41 Å (5 O)", "its_metals": "In at 1.99 Å (5 O), Ga at 2.15 Å (4 O)", "Bader_charge_e": -0.07}], "atoms_within_3.5_Å_of_the_moving_H_xyz": "H 0.00 0.00 0.00; O -0.04 0.70 -1.25; In 1.55 -1.02 -0.71; Ga -1.01 -0.97 1.63; O -1.96 0.73 1.14; O -1.92 -1.67 0.14; In -1.07 2.32 -0.02; O 2.51 0.91 -0.08; O 0.05 -2.04 -1.95; In 1.73 1.33 1.90; In -0.81 -0.35 -3.11; In 1.69 2.25 -1.60; O 0.28 2.85 1.59; In -3.29 -0.12 -0.52; Ga -1.23 -3.02 -0.85", "imaginary_wavenumber_cm⁻¹": 1499}, "end": {"hydrogen_is": "a hydroxyl", "hydrogen": [{"nearest_O_Å": 0.981, "next_O_Å": 2.07, "between_those_O_Å": 3.04, "nearest_O's_metals": "In at 2.22 Å (6 O), In at 2.36 Å (6 O), In at 2.51 Å (5 O)", "Bader_charge_e": 0.56}], "trapped_electrons": {"of_the_highest_filled_level": "Ga with 4 O has 17% (and gains 0.60 e), In with 5 O has 11% (and gains 0.36 e)", "closest_of_those_metals": "Ga–In at 3.31 Å, against 3.54 in the perfect film"}}, "end_over_the_start_eV": {"r²SCAN": 0.86, "HSE06": 0.78, "DD-PBE0": 0.81, "HISS": 1.05, "HSE06, relaxed": 0.76}, "barrier_eV": {"r²SCAN": 1.97, "HSE06": 1.99, "DD-PBE0": 2.02, "HISS": 2.28, "HSE06, relaxed": 2.0}, "barrier's_range_across_methods": {"eV": 0.31, "percent_of_their_mean": 15}, "zero-point_change_eV": -0.07, "rates": {"100 °C": {"prefactor_THz": 1600.0, "log10_of_the_rate_per_second": {"r²SCAN": -11.4, "HSE06": -11.7, "DD-PBE0": -12.1, "HISS": -15.6, "HSE06, relaxed": -11.8}, "range_in_decades": 4.2, "H's_rate_over_D's": 7.6}, "250 °C": {"prefactor_THz": 270.0, "log10_of_the_rate_per_second": {"r²SCAN": -4.6, "HSE06": -4.8, "DD-PBE0": -5.0, "HISS": -7.6, "HSE06, relaxed": -4.8}, "range_in_decades": 3.0, "H's_rate_over_D's": 2.4}, "400 °C": {"prefactor_THz": 170.0, "log10_of_the_rate_per_second": {"r²SCAN": -0.5, "HSE06": -0.7, "DD-PBE0": -0.9, "HISS": -2.9, "HSE06, relaxed": -0.7}, "range_in_decades": 2.3, "H's_rate_over_D's": 1.9}}}]}], "note_on_the_runs": "A run of rough relaxations has up to four, with the time of all and the steps of the longest.", "run_times": ["rough r²SCAN relaxations of a search, in our DFT code, 9 runs (180 atoms): 260 to 791 s each on 8 vCPUs (AMD EPYC, Intel Xeon).", "rough r²SCAN bands, with their saddles and descents, in our DFT code, 21 runs (180 atoms): 414 to 2,448 s each on 8 vCPUs (AMD EPYC).", "r²SCAN saddle search and single point, in our DFT code, 4 runs (180 atoms): 238 to 506 s each on 8 vCPUs (AMD EPYC).", "single points in HSE06, DD-PBE0, HISS, with the search for lower states, in our DFT code, 6 runs (180 atoms): 39 to 59 s each on one H200.", "HSE06 saddle search and single point, in our DFT code, 3 runs (180 atoms): 29 to 32 s each on one H200.", "r²SCAN relaxation and single point, in our DFT code, 3 runs (180 atoms): 260 to 369 s each on 8 vCPUs (AMD EPYC).", "HSE06 relaxation and single point, in our DFT code, 3 runs (180 atoms): 23 to 26 s each on one H200.", "the whole cell's rough r²SCAN force constants, by finite differences, in our DFT code, 4 runs (180 atoms): 175 to 204 s each on one H200."]}